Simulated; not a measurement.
{"material": "I4₁/a NbO₂(100) on Pm-3m Na₃OCl(110)", "family": "junctions of semiconductors and insulators", "design": {"substrate": "Na3OCl", "film": "NbO2", "fit": 1}, "method": "One abrupt interface between two stoichiometric slabs in vacuum, at 0 K, with the film strained to the substrate. Indices are on the axes of each space group's standard setting. Each crystal was relaxed beforehand in r²SCAN+rVV10 in VASP. The learned potential PET-MAD ranked its faces and endings, and with D3 chose the arrangement, and but for magnetic metals and some other magnets set the film's thinning and inner displacements and each slab's far face, which DFT holds as they are. r²SCAN+rVV10 in our DFT code (PAW, 480 eV, dipole correction) relaxed up to 6 Å on each side of the interface, and the same atoms of each slab alone, for up to three pairs of endings. The values are those of the pair with the highest work of separation less the cost of its two cuts, which is the potential's less what the bare slabs gain in DFT. Band edges are those of the unstrained bulk crystals in HSE06, plus any spin–orbit shift from r²SCAN in VASP, lined up by the atoms' potentials in each slab's middle, and followed to the interface along any field there.", "check_against_measurements": {"summary": "The valence offsets were compared with published measurements on 103 pairs, whatever face was measured, and the conduction offsets on 40, many of them derived from measured gaps. They were 0.91 and 0.93 eV off (root mean square). Half of the valence offsets were within 0.38 eV, but 19 missed by over 1 eV, and the worst by 3.9 eV. Sorted afterwards, those with a face that is said to be made neutral by a partly filled plane, or with a warning of a field, did no better than predicting no change, and those with a gap of over 6 eV were about 1.2 eV off. The work and the dipole are unchecked. About a fifth of the library was added after this comparison: most of its magnets, ordered alloys and semimetals, every crystal of over 24 atoms, and those with Pr, Nd or a noble gas.", "properties": {"valence offset": {"bar": "missed, with a mean error in a change of 0.92 eV, against a bar of 0.35 and 1.76 for predicting no change", "least_change_taken_as_resolved": "0.95 eV"}, "conduction offset": {"bar": "missed, with a mean error in a change of 0.70 eV, against a bar of 0.35 and 1.42 for predicting no change", "least_change_taken_as_resolved": "0.95 eV"}}}, "known_limit": "Our DFT code often warns that a k-mesh, which is shifted off Γ, lacks the crystal's symmetry. For 107 bulk crystals with that warning, the HSE06 gaps were within 0.1 eV of VASP's. Its effect on the slabs is untested.", "warnings": ["Only those faces of NbO₂ that have small cells were tried, so it may have one of lower energy.", "Nothing tests how far the two crystals would react in time, or whether this interface could be grown. Other faces, endings or oxygen contents can give very different values."], "caution": "Some of these results are doubtful; see the notes after them.", "substrate": {"formula": "Na3OCl", "space_group": "Pm-3m", "lattice_lengths_A": [4.433, 4.433, 4.433], "face": "(110)", "cells_in_the_ending": 1, "outer_planes_before_relaxing": "Na, NaOCl at 1.6 Å (the cut goes through a plane of Na₂, and leaves it partly filled, with Na)", "on_the_relaxed_bare_face": "each element's outermost atom lies at a depth of 0.0 Å for Na, 1.0 Å for O and 1.0 Å for Cl", "hse06_gap_eV": 3.66, "r2scan_rvv10_gap_without_spin_orbit_coupling_eV": 2.75, "spin_orbit_coupling_included": false, "bare_ionisation_energy_eV": 3.74, "bare_electron_affinity_eV": 0.07}, "film": {"formula": "NbO2", "space_group": "I4_1/a", "lattice_lengths_A": [13.685, 13.685, 5.986], "face": "(100)", "cells_in_the_ending": 1, "outer_planes_before_relaxing": "O₄, Nb₈O₈ at 1.5 Å, O₄ at 3.0 Å", "on_the_relaxed_bare_face": "each element's outermost atom lies at a depth of 0.0 Å for O and 1.1 Å for Nb", "note": "The lattice lengths are the unstrained crystal's, and the bare levels the strained film's.", "hse06_gap_eV": 1.52, "r2scan_rvv10_gap_without_spin_orbit_coupling_eV": 0.72, "spin_orbit_coupling_included": true, "bare_ionisation_energy_eV": 4.81, "bare_electron_affinity_eV": 3.3}, "fit": "1 cell of NbO₂(100) on 3 of Na₃OCl(110), with [001] along [1-10], in 83.4 Å² and 282 atoms; the film is strained by +4.7% and −2.8% in the plane and −0.9% along its normal", "values": {"valence_offset_eV": 1.62, "conduction_offset_eV": -0.52, "work_of_separation_J_per_m2": 1.03, "shortest_distance_across_A": 1.81, "interface_dipole_eV": 2.7, "alignment": "straddling (type I), with the lower conduction edge in NbO₂ and the higher valence edge in NbO₂"}, "standard_errors": {}, "definitions": {"valence_offset_eV": "The film's valence edge less the substrate's.", "conduction_offset_eV": "The film's conduction edge less the substrate's.", "work_of_separation_J_per_m2": "The energy to part the interface into two relaxed slabs, with the film still strained.", "shortest_distance_across_A": "The shortest distance between an atom of the substrate and one of the film.", "interface_dipole_eV": "How far joining raises the film's levels against the substrate's, from where a common vacuum level puts them."}, "search": ["the learned potential PET-MAD, with D3's dispersion, relaxed 32 placings of 2 pairs of endings, and has a work of separation of 1.15 J/m² for this one", "Na₃OCl ends, before relaxing and in one cell of its face, in Na, NaOCl at 1.6 Å (the cut goes through a plane of Na₂, and leaves it partly filled, with Na)", "NbO₂ ends, before relaxing and in one cell of its face, in O₄, Nb₈O₈ at 1.5 Å, O₄ at 3.0 Å"], "other_endings": ["in the same DFT with NbO₂ ending in another arrangement of the same planes, which ranks 0.52 J/m² behind: valence offset −0.09 eV, conduction offset −2.23 eV, dipole +1.00 eV and work of separation 0.49 J/m², with a bare ionisation energy of 4.83 eV for NbO₂ and O–Na nearest across (its joined cell's furthest atom, of Cl, moved 1.54 Å; less sure, for a field in a slab, states deep in a bare slab's gap, a rearranged joined cell and the start of a reaction or of mixing)"], "bonding": "shortest distance across 1.81 Å (Nb–O, the film's atom first); contacts within 1.17 times their covalent radii and 0.7 Å of both atoms' shortest: Nb–O 1.2 per nm² at 1.81 Å, O–Na 10.8 per nm² at 2.25–2.67 Å, Nb–Cl 1.2 per nm² at 2.75 Å", "structure": {"cell_A": [[0.0, 6.269, 0.0], [-13.298, 0.0, 0.0], [0.0, 0.0, 60.48]], "symbols": "Na Na O Cl Na Na Na O Cl Na Na Na O Cl Na Na Na O Cl Na Na Na O Cl Na Na Na O Cl Na Na Na O Cl Na Na Na O Cl Na Na Na O Cl Na Na Na O Cl Na Na Na O Cl Na Na Na O Cl Na Na Na O Cl Na Na Na O Cl Na Na Na O Cl Na Na Na O Cl Na Na Na O Cl Na Na Na O Cl Na O O O O Nb Nb O O O O Nb Nb O O Nb Nb O O Nb Nb O O O O O O O O Nb Nb O O Nb Nb O O Nb Nb O O O O Nb Nb O O O O O O O O Nb Nb O O O O Nb Nb O O Nb Nb O O Nb Nb O O O O O O O O Nb Nb Nb Nb O O O O Nb Nb O O O O Nb Nb O O O O O O O O Nb Nb O O O O Nb Nb O O Nb Nb O O Nb Nb O O O O O O O O Nb Nb O O Nb Nb O O Nb Nb O O O O Nb Nb O O O O O O O O Nb Nb O O O O Nb Nb O O Nb Nb O O Nb Nb O O O O O O O O Nb Nb O O Nb Nb O O Nb Nb O O O O Nb Nb O O O O", "substrate_atoms": 90, "positions_from_the_learned_potential_A": [[-6.64, 1.95, 7.3], [-8.86, 5.99, 8.14], [-6.65, 0.06, 8.31], [-8.86, 3.15, 8.34], [-6.65, 4.52, 9.66], [-6.65, 1.29, 10.15], [-8.86, 3.16, 11.43], [-6.65, 3.12, 11.42], [-8.87, 6.25, 11.52], [-6.65, 1.57, 13.02], [-6.65, 4.7, 13.02], [-8.87, 0.0, 14.59], [-6.65, 0.0, 14.59], [-8.87, 3.13, 14.59], [-6.65, 4.7, 16.15], [-6.65, 1.57, 16.15], [-8.87, 3.13, 17.72], [-6.65, 3.13, 17.72], [-8.87, 0.0, 17.72], [-6.65, 1.57, 19.29], [-6.65, 4.7, 19.29], [-8.85, 0.12, 20.82], [-6.65, 6.27, 20.82], [-8.68, 3.12, 20.97], [-6.78, 4.74, 22.34], [-6.55, 1.44, 22.46], [-9.68, 2.49, 25.24], [-7.75, 3.48, 26.09], [-8.61, 0.12, 23.83], [-6.41, 5.28, 25.64], [-2.21, 1.95, 7.3], [-4.43, 5.99, 8.14], [-2.21, 0.06, 8.31], [-4.43, 3.15, 8.34], [-2.21, 4.52, 9.66], [-2.22, 1.29, 10.15], [-4.43, 3.16, 11.43], [-2.21, 3.12, 11.42], [-4.44, 6.25, 11.52], [-2.22, 1.57, 13.02], [-2.22, 4.7, 13.02], [-4.43, 0.0, 14.59], [-2.22, 0.0, 14.59], [-4.43, 3.13, 14.59], [-2.22, 4.7, 16.15], [-2.22, 1.57, 16.15], [-4.43, 3.13, 17.72], [-2.22, 3.13, 17.72], [-4.43, 0.0, 17.72], [-2.22, 1.57, 19.29], [-2.22, 4.7, 19.29], [-4.43, 6.13, 20.84], [-2.21, 6.26, 20.92], [-4.67, 3.1, 20.94], [-2.16, 4.68, 22.57], [-2.44, 1.72, 22.33], [-3.05, 1.42, 25.26], [-2.19, 3.02, 24.07], [-4.66, 6.02, 23.64], [-3.16, 4.48, 25.38], [-11.08, 1.95, 7.3], [-13.29, 5.99, 8.14], [-11.08, 0.06, 8.31], [-13.29, 3.15, 8.34], [-11.08, 4.52, 9.66], [-11.08, 1.29, 10.15], [-13.3, 3.16, 11.43], [-11.08, 3.12, 11.42], [-0.0, 6.25, 11.52], [-11.08, 1.57, 13.02], [-11.08, 4.7, 13.02], [0.0, 0.0, 14.59], [-11.08, 0.0, 14.59], [0.0, 3.13, 14.59], [-11.08, 4.7, 16.15], [-11.08, 1.57, 16.15], [0.0, 3.13, 17.72], [-11.08, 3.13, 17.72], [0.0, 0.0, 17.72], [-11.08, 1.57, 19.29], [-11.08, 4.7, 19.29], [-13.28, 0.01, 20.81], [-11.06, 0.01, 20.9], [-0.05, 3.15, 20.64], [-10.84, 4.57, 22.31], [-10.91, 1.59, 22.51], [-0.05, 2.68, 24.5], [-11.29, 3.23, 23.92], [-0.86, 6.1, 25.49], [-11.38, 5.01, 25.29], [-7.91, 0.31, 53.18], [-1.27, 0.51, 53.18], [-7.9, 3.45, 53.12], [-1.24, 3.63, 53.13], [-4.59, 3.32, 51.72], [-11.24, 3.76, 51.71], [-12.6, 5.18, 52.17], [-5.95, 1.9, 52.17], [-3.18, 1.92, 52.1], [-9.83, 5.17, 52.1], [-8.04, 1.75, 52.03], [-1.4, 5.33, 52.03], [-3.33, 5.13, 52.0], [-9.98, 1.95, 52.0], [-7.77, 4.94, 52.03], [-1.12, 2.15, 52.04], [-12.5, 1.89, 51.98], [-5.85, 5.19, 51.99], [-11.23, 0.25, 51.52], [-4.58, 0.56, 51.52], [-7.87, 3.54, 50.54], [-1.24, 3.54, 50.56], [-7.95, 0.46, 50.57], [-1.3, 0.35, 50.58], [-4.73, 3.82, 49.93], [-11.37, 3.25, 49.93], [-4.65, 0.37, 49.72], [-11.29, 0.45, 49.72], [-1.33, 3.77, 48.57], [-7.96, 3.31, 48.56], [-0.11, 1.92, 48.52], [-6.76, 5.17, 48.51], [-4.86, 4.98, 48.35], [-11.51, 2.11, 48.35], [-9.3, 5.09, 48.54], [-2.65, 1.98, 48.55], [-4.58, 2.22, 48.57], [-11.22, 4.87, 48.59], [-9.47, 1.95, 48.52], [-2.82, 5.15, 48.54], [-13.16, 5.26, 48.5], [-6.51, 1.81, 48.49], [-8.04, 0.54, 48.31], [-1.38, 0.28, 48.31], [-4.62, 0.39, 47.17], [-11.27, 0.43, 47.17], [-4.62, 3.62, 46.97], [-11.31, 3.48, 46.98], [-1.29, 3.46, 46.61], [-7.9, 3.6, 46.6], [-1.29, 0.43, 46.41], [-7.95, 0.38, 46.4], [-11.23, 0.23, 45.28], [-4.6, 0.56, 45.28], [-6.09, 1.88, 45.1], [-12.74, 5.22, 45.12], [-9.78, 5.14, 45.1], [-3.11, 1.88, 45.09], [-1.39, 4.87, 45.08], [-8.07, 2.2, 45.07], [-9.95, 1.97, 45.1], [-3.28, 5.11, 45.1], [-1.12, 2.17, 45.07], [-7.76, 4.92, 45.07], [-5.88, 5.12, 45.08], [-12.53, 1.92, 45.09], [-4.58, 3.32, 44.96], [-11.29, 3.73, 44.96], [-1.26, 0.39, 43.72], [-7.95, 0.4, 43.72], [-1.29, 3.49, 43.56], [-7.93, 3.59, 43.57], [-11.26, 0.46, 43.23], [-4.62, 0.36, 43.23], [-11.31, 3.56, 43.07], [-4.63, 3.54, 43.08], [-7.99, 0.63, 41.83], [-1.29, 0.22, 41.83], [-11.44, 1.79, 41.73], [-4.8, 5.3, 41.73], [-6.68, 5.09, 41.72], [-0.02, 2.02, 41.7], [-2.61, 1.98, 41.69], [-9.28, 5.1, 41.7], [-11.17, 5.34, 41.72], [-4.5, 1.74, 41.72], [-2.79, 5.06, 41.7], [-9.45, 2.08, 41.71], [-6.47, 2.06, 41.7], [-13.12, 5.0, 41.68], [-1.33, 3.72, 41.51], [-7.96, 3.39, 41.51], [-11.27, 3.52, 40.39], [-4.62, 3.57, 40.39], [-11.27, 0.48, 40.19], [-4.66, 0.35, 40.2], [-7.94, 0.33, 39.83], [-1.25, 0.47, 39.82], [-7.94, 3.56, 39.63], [-1.3, 3.51, 39.62], [-4.58, 3.37, 38.51], [-11.25, 3.69, 38.51], [-12.74, 5.01, 38.32], [-6.09, 2.09, 38.34], [-3.13, 2.0, 38.32], [-9.76, 5.01, 38.31], [-8.04, 1.74, 38.3], [-1.42, 5.34, 38.3], [-3.3, 5.11, 38.32], [-9.93, 1.97, 38.32], [-7.77, 5.3, 38.29], [-1.11, 1.78, 38.29], [-12.53, 1.99, 38.31], [-5.89, 5.06, 38.32], [-11.23, 0.18, 38.19], [-4.64, 0.6, 38.18], [-7.91, 3.53, 36.94], [-1.3, 3.54, 36.94], [-7.94, 0.36, 36.79], [-1.28, 0.45, 36.8], [-4.62, 3.59, 36.45], [-11.27, 3.49, 36.45], [-4.66, 0.42, 36.3], [-11.27, 0.41, 36.3], [-1.34, 3.77, 35.06], [-7.94, 3.35, 35.06], [-0.03, 1.96, 34.94], [-6.67, 5.16, 34.92], [-4.79, 4.92, 34.95], [-11.45, 2.17, 34.95], [-9.26, 5.12, 34.92], [-2.63, 1.96, 34.93], [-4.52, 2.21, 34.94], [-11.15, 4.88, 34.95], [-9.44, 1.93, 34.92], [-2.8, 5.22, 34.94], [-13.12, 5.19, 34.92], [-6.47, 1.87, 34.9], [-7.98, 0.59, 34.73], [-1.31, 0.26, 34.74], [-4.62, 0.39, 33.61], [-11.27, 0.43, 33.61], [-4.62, 3.62, 33.41], [-11.31, 3.48, 33.42], [-1.29, 3.46, 33.05], [-7.9, 3.6, 33.04], [-1.29, 0.43, 32.85], [-7.95, 0.38, 32.84], [-11.23, 0.26, 31.67], [-4.59, 0.53, 31.74], [-6.09, 1.83, 31.47], [-12.77, 5.26, 31.52], [-9.75, 5.15, 31.58], [-3.12, 1.85, 31.47], [-1.4, 4.86, 31.54], [-8.06, 2.22, 31.54], [-9.94, 2.0, 31.59], [-3.32, 5.11, 31.48], [-1.13, 2.15, 31.55], [-7.77, 4.88, 31.53], [-5.86, 5.13, 31.43], [-12.53, 1.93, 31.49], [-4.6, 3.28, 31.49], [-11.28, 3.77, 31.46], [-1.34, 0.38, 30.09], [-8.0, 0.42, 30.27], [-1.36, 3.45, 30.0], [-7.92, 3.58, 29.99], [-11.15, 0.56, 29.57], [-4.54, 0.45, 29.47], [-11.16, 3.36, 29.52], [-4.59, 3.52, 29.45], [-7.95, 0.48, 28.47], [-1.26, 0.2, 28.27], [-6.64, 5.23, 27.97], [-0.03, 1.95, 27.99], [-11.38, 1.93, 27.98], [-4.68, 5.2, 28.38], [-2.53, 1.93, 27.8], [-9.14, 5.13, 28.04], [-11.09, 5.12, 28.53], [-4.52, 2.02, 27.89], [-2.76, 5.11, 27.86], [-9.28, 1.83, 27.84], [-6.52, 1.83, 28.12], [-13.04, 5.05, 28.29], [-1.27, 3.72, 28.13], [-7.9, 3.36, 27.86], [-11.18, 3.52, 27.01], [-4.68, 3.54, 26.84], [-11.26, 0.34, 26.99], [-4.62, 0.42, 26.85]], "relaxed_positions_A": [[-6.64, 1.95, 7.3], [-8.86, 5.99, 8.14], [-6.65, 0.06, 8.31], [-8.86, 3.15, 8.34], [-6.65, 4.52, 9.66], [-6.65, 1.29, 10.15], [-8.86, 3.16, 11.43], [-6.65, 3.12, 11.42], [-8.87, 6.25, 11.52], [-6.65, 1.57, 13.02], [-6.65, 4.7, 13.02], [-8.87, 0.0, 14.59], [-6.65, 0.0, 14.59], [-8.87, 3.13, 14.59], [-6.65, 4.7, 16.15], [-6.65, 1.57, 16.15], [-8.87, 3.13, 17.72], [-6.65, 3.13, 17.72], [-8.87, 0.0, 17.72], [-6.65, 1.57, 19.29], [-6.65, 4.7, 19.29], [-8.85, 0.12, 20.82], [-6.66, 6.26, 20.83], [-8.73, 3.12, 20.89], [-6.81, 4.7, 22.35], [-6.57, 1.41, 22.5], [-9.74, 2.47, 25.36], [-7.78, 3.42, 26.13], [-8.61, 0.08, 23.88], [-6.5, 5.2, 25.65], [-2.21, 1.95, 7.3], [-4.43, 5.99, 8.14], [-2.21, 0.06, 8.31], [-4.43, 3.15, 8.34], [-2.21, 4.52, 9.66], [-2.22, 1.29, 10.15], [-4.43, 3.16, 11.43], [-2.21, 3.12, 11.42], [-4.44, 6.25, 11.52], [-2.22, 1.57, 13.02], [-2.22, 4.7, 13.02], [-4.43, 0.0, 14.59], [-2.22, 0.0, 14.59], [-4.43, 3.13, 14.59], [-2.22, 4.7, 16.15], [-2.22, 1.57, 16.15], [-4.43, 3.13, 17.72], [-2.22, 3.13, 17.72], [-4.43, 0.0, 17.72], [-2.22, 1.57, 19.29], [-2.22, 4.7, 19.29], [-4.43, 6.12, 20.86], [-2.21, 6.25, 20.93], [-4.63, 3.09, 20.91], [-2.12, 4.63, 22.54], [-2.46, 1.67, 22.38], [-3.07, 1.5, 25.39], [-2.18, 3.02, 24.09], [-4.67, 6.04, 23.7], [-3.12, 4.51, 25.36], [-11.08, 1.95, 7.3], [-13.29, 5.99, 8.14], [-11.08, 0.06, 8.31], [-13.29, 3.15, 8.34], [-11.08, 4.52, 9.66], [-11.08, 1.29, 10.15], [-13.3, 3.16, 11.43], [-11.08, 3.12, 11.42], [-0.0, 6.25, 11.52], [-11.08, 1.57, 13.02], [-11.08, 4.7, 13.02], [0.0, 0.0, 14.59], [-11.08, 0.0, 14.59], [0.0, 3.13, 14.59], [-11.08, 4.7, 16.15], [-11.08, 1.57, 16.15], [0.0, 3.13, 17.72], [-11.08, 3.13, 17.72], [0.0, 0.0, 17.72], [-11.08, 1.57, 19.29], [-11.08, 4.7, 19.29], [-13.28, 0.04, 20.8], [-11.06, 0.02, 20.91], [-0.05, 3.13, 20.63], [-10.82, 4.6, 22.36], [-10.91, 1.61, 22.52], [-0.03, 2.7, 24.56], [-11.28, 3.23, 23.95], [-0.95, 6.1, 25.68], [-11.36, 4.98, 25.4], [-7.91, 0.32, 53.26], [-1.26, 0.52, 53.27], [-7.9, 3.47, 53.2], [-1.24, 3.64, 53.21], [-4.58, 3.33, 51.8], [-11.23, 3.78, 51.8], [-12.6, 5.2, 52.25], [-5.95, 1.91, 52.26], [-3.17, 1.93, 52.19], [-9.82, 5.19, 52.18], [-8.04, 1.76, 52.11], [-1.39, 5.35, 52.11], [-3.32, 5.14, 52.09], [-9.98, 1.96, 52.08], [-7.76, 4.95, 52.11], [-1.11, 2.16, 52.12], [-12.49, 1.9, 52.07], [-5.84, 5.2, 52.07], [-11.22, 0.26, 51.6], [-4.58, 0.57, 51.61], [-7.87, 3.55, 50.63], [-1.23, 3.56, 50.64], [-7.95, 0.48, 50.65], [-1.29, 0.36, 50.66], [-4.72, 3.83, 50.02], [-11.36, 3.26, 50.01], [-4.64, 0.38, 49.8], [-11.29, 0.47, 49.8], [-1.33, 3.78, 48.65], [-7.95, 3.33, 48.65], [-0.11, 1.93, 48.61], [-6.75, 5.19, 48.59], [-4.86, 4.99, 48.44], [-11.51, 2.12, 48.43], [-9.3, 5.1, 48.62], [-2.65, 2.0, 48.64], [-4.57, 2.23, 48.65], [-11.22, 4.88, 48.67], [-9.46, 1.96, 48.6], [-2.82, 5.17, 48.62], [-13.16, 5.27, 48.58], [-6.5, 1.82, 48.57], [-8.03, 0.56, 48.4], [-1.38, 0.29, 48.4], [-4.62, 0.4, 47.25], [-11.27, 0.45, 47.25], [-4.61, 3.63, 47.05], [-11.31, 3.5, 47.06], [-1.29, 3.48, 46.69], [-7.9, 3.62, 46.68], [-1.29, 0.44, 46.49], [-7.94, 0.39, 46.48], [-11.22, 0.25, 45.37], [-4.59, 0.57, 45.37], [-6.09, 1.89, 45.18], [-12.73, 5.24, 45.2], [-9.78, 5.15, 45.18], [-3.11, 1.89, 45.17], [-1.39, 4.89, 45.16], [-8.06, 2.22, 45.16], [-9.95, 1.98, 45.19], [-3.28, 5.12, 45.18], [-1.12, 2.18, 45.15], [-7.76, 4.93, 45.15], [-5.88, 5.14, 45.17], [-12.53, 1.94, 45.18], [-4.58, 3.33, 45.05], [-11.29, 3.75, 45.04], [-1.26, 0.41, 43.8], [-7.95, 0.42, 43.81], [-1.29, 3.51, 43.65], [-7.93, 3.6, 43.66], [-11.26, 0.47, 43.32], [-4.62, 0.37, 43.31], [-11.3, 3.57, 43.16], [-4.62, 3.56, 43.16], [-7.99, 0.65, 41.92], [-1.28, 0.23, 41.92], [-11.44, 1.8, 41.81], [-4.8, 5.32, 41.81], [-6.68, 5.11, 41.8], [-0.02, 2.04, 41.79], [-2.61, 2.0, 41.78], [-9.28, 5.11, 41.79], [-11.16, 5.36, 41.8], [-4.49, 1.76, 41.81], [-2.79, 5.08, 41.78], [-9.45, 2.1, 41.8], [-6.47, 2.07, 41.78], [-13.12, 5.02, 41.77], [-1.33, 3.73, 41.59], [-7.96, 3.41, 41.6], [-11.27, 3.54, 40.47], [-4.62, 3.58, 40.48], [-11.26, 0.5, 40.27], [-4.66, 0.36, 40.29], [-7.94, 0.34, 39.91], [-1.25, 0.48, 39.9], [-7.94, 3.57, 39.71], [-1.3, 3.53, 39.7], [-4.57, 3.38, 38.59], [-11.24, 3.71, 38.59], [-12.74, 5.03, 38.41], [-6.08, 2.1, 38.42], [-3.13, 2.02, 38.4], [-9.76, 5.03, 38.39], [-8.04, 1.75, 38.39], [-1.41, 5.35, 38.38], [-3.3, 5.12, 38.41], [-9.93, 1.99, 38.4], [-7.77, 5.32, 38.37], [-1.11, 1.8, 38.38], [-12.53, 2.0, 38.39], [-5.88, 5.07, 38.4], [-11.23, 0.2, 38.27], [-4.64, 0.61, 38.26], [-7.91, 3.54, 37.03], [-1.3, 3.55, 37.03], [-7.94, 0.37, 36.87], [-1.28, 0.47, 36.88], [-4.61, 3.6, 36.54], [-11.27, 3.51, 36.53], [-4.65, 0.44, 36.38], [-11.27, 0.42, 36.38], [-1.34, 3.78, 35.14], [-7.93, 3.36, 35.14], [-0.03, 1.97, 35.02], [-6.67, 5.17, 35.01], [-4.79, 4.93, 35.03], [-11.44, 2.18, 35.03], [-9.26, 5.13, 35.0], [-2.63, 1.98, 35.01], [-4.51, 2.22, 35.02], [-11.14, 4.89, 35.03], [-9.44, 1.94, 35.01], [-2.8, 5.23, 35.02], [-13.12, 5.21, 35.0], [-6.47, 1.88, 34.99], [-7.98, 0.6, 34.81], [-1.31, 0.27, 34.82], [-4.62, 0.4, 33.69], [-11.27, 0.45, 33.7], [-4.61, 3.63, 33.5], [-11.31, 3.5, 33.51], [-1.29, 3.48, 33.13], [-7.9, 3.62, 33.12], [-1.29, 0.44, 32.94], [-7.94, 0.39, 32.93], [-11.14, 0.26, 31.72], [-4.42, 0.51, 31.82], [-5.94, 1.78, 31.59], [-12.73, 5.33, 31.7], [-9.71, 5.08, 31.68], [-3.24, 2.05, 31.59], [-1.28, 4.91, 31.65], [-7.92, 2.22, 31.62], [-9.86, 2.05, 31.67], [-3.3, 5.14, 31.61], [-1.11, 2.17, 31.61], [-7.75, 4.86, 31.58], [-5.82, 5.3, 31.5], [-12.53, 1.92, 31.57], [-4.82, 3.52, 31.53], [-11.28, 3.74, 31.51], [-1.37, 0.4, 30.26], [-7.96, 0.43, 30.33], [-1.39, 3.54, 30.12], [-7.9, 3.56, 30.02], [-11.1, 0.57, 29.65], [-4.52, 0.54, 29.57], [-11.15, 3.31, 29.59], [-4.67, 3.63, 29.53], [-7.94, 0.53, 28.52], [-1.3, 0.24, 28.38], [-6.66, 5.23, 28.0], [-0.05, 1.98, 28.14], [-11.41, 1.87, 28.05], [-4.69, 5.49, 28.25], [-2.59, 2.03, 27.96], [-9.18, 5.15, 28.15], [-11.09, 5.06, 28.65], [-4.55, 2.3, 28.03], [-2.79, 5.06, 28.12], [-9.31, 1.87, 27.92], [-6.47, 1.82, 28.17], [-13.05, 5.12, 28.45], [-1.26, 3.78, 28.23], [-7.9, 3.36, 27.93], [-11.24, 3.5, 27.1], [-4.66, 3.74, 26.84], [-11.28, 0.31, 27.04], [-4.6, 0.57, 26.9]], "largest_force_eV_per_A": 0.07}, "notes_on_the_results": {"warnings": ["Na₃OCl's bare levels, and so the dipole, are those of its partly filled plane, and may be far from a real surface's. So may the line-up, where the crystals hardly bond.", "The slab of NbO₂ carries a field, by which its levels are put 0.19 eV higher at the interface than in its middle. The values are less sure for that.", "Alone, the slab of NbO₂ has states deep in its gap, as a face that isn't fully reconstructed does. Its bare levels, the dipole and the work may therefore be far from a real surface's, and so may the line-up where the crystals hardly bond.", "The joined cell has next to no gap in r²SCAN, so the offsets depend on how the states there are filled.", "The joined cell has rearranged, moving an atom of Na in Na₃OCl by 2.5 Å, and another search could end elsewhere.", "The crystals have begun to react or mix, and the values include that. These atoms have lost at least half of their shortest bonds to their own crystal, and are bonded to the other: 1 O of Na₃OCl (from Na to Nb) and 1 Na of Na₃OCl (from O to O)."]}, "run_times": ["structure search with the learned potential PET-MAD and D3 (282 atoms): 1,233 s on 16 vCPUs (AMD EPYC).", "r²SCAN+rVV10 potentials and edges of a bulk crystal in our DFT code, 2 runs (5 to 48 atoms): 4 to 22 s each on 16 vCPUs (AMD EPYC).", "HSE06 band edges of a bulk crystal in our DFT code (5 atoms): 7 s on 16 vCPUs (AMD EPYC).", "HSE06 band edges of a bulk crystal in our DFT code (48 atoms): 22 s on 60 vCPUs (AMD EPYC).", "r²SCAN+rVV10 relaxation of a slab in our DFT code, 2 runs (282 atoms): 2,505 to 2,673 s each on 60 vCPUs (Intel Xeon).", "r²SCAN+rVV10 single point of a slab in our DFT code, 2 runs (282 atoms): 253 to 479 s each on 60 vCPUs (Intel Xeon).", "r²SCAN+rVV10 relaxation of a slab in our DFT code, 3 runs (90 to 192 atoms): 46 to 2,104 s each on 16 vCPUs (Intel Xeon).", "r²SCAN+rVV10 single point of a slab in our DFT code, 3 runs (90 to 192 atoms): 24 to 463 s each on 16 vCPUs (AMD EPYC, Intel Xeon)."]}